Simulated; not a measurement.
{"series": "Selective deposition: Hf(OtBu)₄ [tetrakis(tert-butoxo)hafnium] on a layer of SiMe₃(NMe₂) [(dimethylamino)trimethylsilane] on each surface", "what_changes": "the surface", "about": "These values are gathered from the members' own records, and the series may have further members that aren't given here. A pair of members is compared in the methods that have both. The methods disagree on it if two put it in opposite orders, each by more than any stated margin, and it's otherwise too close to tell if one is within that margin. Signs are counted likewise. A percentage is null where the mean size is within the margin. Agreement between methods doesn't show that they're right.", "quantities": [{"quantity": "the whole precursor's adsorption energy on the full layer, in eV", "methods_and_checks": ["Plane-wave PAW DFT on slabs in the DFT code. Learned potentials proposed the structures, r²SCAN+rVV10 converged them, and any other method is a single point on those. Energies have no zero-point terms. Each member has the fastest of its searched reactions, by transition-state theory at 250 °C and 10 Pa, so the sort can change along the series. A product can fall back until its by-product leaves, or until a further step uses it up, which is assumed to take a second. An H atom that splits off an arriving molecule on a metal is assumed not to return. The layer is one packing in a small periodic cell, on an ideal slab, and a missing molecule repeats in every cell. A real layer has a range of gaps, and boundaries and dirt, and can spread aside to make room. A co-reactant can also change it, as by hydrolysing a silane's remaining ligands. So these numbers don't say whether a real film grows. No barrier in a layer has been checked against a measurement. Forty cases on layers were searched again, from another seed and with twice the effort. In r²SCAN+rVV10, 76 bound states moved by 0.06 eV on average (5% of the binding), and three were lower by 0.2 to 0.9 eV. 126 reactions' tops moved by 0.15 eV (13% of their mean distance from the gas's level): 12 were lower by 0.2 to 1.3 eV, and 14 higher by 0.2 to 1.0. So the fastest rate at 250 °C moved over a hundredfold on 17 of 75 faces. Both searches share their potentials and their rules for sites, and can miss the same path. These are calculated steps on ideal slabs, and no forecast of whether or where a film grows, even where the methods agree. A rule that we built on such steps called 22 of 50 published cases of selective deposition rightly (44%), where always saying “no selectivity” gets 25."], "members": [{"member": "amorphous HfO₂ with 6.7 OH per nm²", "r²SCAN+rVV10": -0.98, "rev-vdW-DF2": -0.83, "optB88-vdW": -1.4, "HSE06-D3(BJ)": -1.09, "ωB97M-V": -1.14}, {"member": "amorphous SiO₂ with 4.1 OH per nm²", "r²SCAN+rVV10": -0.82, "rev-vdW-DF2": -0.74, "optB88-vdW": -1.2, "HSE06-D3(BJ)": -0.89, "ωB97M-V": -0.94}, {"member": "bare Ru(0001)", "r²SCAN+rVV10": -0.8, "rev-vdW-DF2": -0.64, "optB88-vdW": -1.03}, {"member": "bare W(110)", "r²SCAN+rVV10": -0.78, "rev-vdW-DF2": -0.64, "optB88-vdW": -1.08}], "agreement": {"margin": 0.1, "all methods": {"on_each_member's_sign": {"agree": 4, "disagree": 0}, "on_each_pair's_order": {"agree": 2, "disagree": 0, "too_close_to_tell": 4}}, "rev-vdW-DF2 against r²SCAN+rVV10": {"on_each_member's_sign": {"agree": 4, "disagree": 0}, "on_each_pair's_order": {"agree": 2, "disagree": 0, "too_close_to_tell": 4}, "mean_difference": 0.133, "mean_absolute_difference_as_percent_of_the_mean_size": 15.7, "mean_absolute_difference_in_changes_between_members_as_percent_of_their_mean_size": 40.3}, "optB88-vdW against r²SCAN+rVV10": {"on_each_member's_sign": {"agree": 4, "disagree": 0}, "on_each_pair's_order": {"agree": 3, "disagree": 0, "too_close_to_tell": 3}, "mean_difference": -0.333, "mean_absolute_difference_as_percent_of_the_mean_size": 39.3, "mean_absolute_difference_in_changes_between_members_as_percent_of_their_mean_size": 104.8}, "HSE06-D3(BJ) against r²SCAN+rVV10": {"on_each_member's_sign": {"agree": 2, "disagree": 0}, "on_each_pair's_order": {"agree": 1, "disagree": 0}, "mean_difference": -0.09, "mean_absolute_difference_as_percent_of_the_mean_size": 10.0, "mean_absolute_difference_in_changes_between_members_as_percent_of_their_mean_size": 25.0}, "ωB97M-V against r²SCAN+rVV10": {"on_each_member's_sign": {"agree": 2, "disagree": 0}, "on_each_pair's_order": {"agree": 1, "disagree": 0}, "mean_difference": -0.14, "mean_absolute_difference_as_percent_of_the_mean_size": 15.6, "mean_absolute_difference_in_changes_between_members_as_percent_of_their_mean_size": 25.0}}}, {"quantity": "the energy of the fastest reaction's top on the full layer, from the reactants, in eV", "methods_and_checks": ["Plane-wave PAW DFT on slabs in the DFT code. Learned potentials proposed the structures, r²SCAN+rVV10 converged them, and any other method is a single point on those. Energies have no zero-point terms. Each member has the fastest of its searched reactions, by transition-state theory at 250 °C and 10 Pa, so the sort can change along the series. A product can fall back until its by-product leaves, or until a further step uses it up, which is assumed to take a second. An H atom that splits off an arriving molecule on a metal is assumed not to return. The layer is one packing in a small periodic cell, on an ideal slab, and a missing molecule repeats in every cell. A real layer has a range of gaps, and boundaries and dirt, and can spread aside to make room. A co-reactant can also change it, as by hydrolysing a silane's remaining ligands. So these numbers don't say whether a real film grows. No barrier in a layer has been checked against a measurement. Forty cases on layers were searched again, from another seed and with twice the effort. In r²SCAN+rVV10, 76 bound states moved by 0.06 eV on average (5% of the binding), and three were lower by 0.2 to 0.9 eV. 126 reactions' tops moved by 0.15 eV (13% of their mean distance from the gas's level): 12 were lower by 0.2 to 1.3 eV, and 14 higher by 0.2 to 1.0. So the fastest rate at 250 °C moved over a hundredfold on 17 of 75 faces. Both searches share their potentials and their rules for sites, and can miss the same path. These are calculated steps on ideal slabs, and no forecast of whether or where a film grows, even where the methods agree. A rule that we built on such steps called 22 of 50 published cases of selective deposition rightly (44%), where always saying “no selectivity” gets 25."], "members": [{"member": "amorphous HfO₂ with 6.7 OH per nm²", "note": "O–H* + Hf(OtBu)₄ → O–Hf(OtBu)₃* + tBuOH. Somewhere on its path other bonds changed too, or an inhibitor was pushed up.", "r²SCAN+rVV10": 0.51, "rev-vdW-DF2": 0.75, "optB88-vdW": 0.02, "HSE06-D3(BJ)": 0.54, "ωB97M-V": 0.34}, {"member": "amorphous SiO₂ with 4.1 OH per nm²", "note": "O–H* + Hf(OtBu)₄ → O–Hf(OtBu)₃* + tBuOH. Its top is a constrained structure, and no saddle.", "r²SCAN+rVV10": 1.28, "rev-vdW-DF2": 1.7, "optB88-vdW": 0.98, "HSE06-D3(BJ)": 1.52, "ωB97M-V": 0.84}, {"member": "bare Ru(0001)", "note": "Hf(OtBu)₄ → C₁₆H₃₅HfO₄* + H*, by C–H scission. Somewhere on its path inhibitors have moved across the face, with no barrier calculated for that.", "r²SCAN+rVV10": 0.52, "rev-vdW-DF2": 0.77, "optB88-vdW": 0.28}, {"member": "bare W(110)", "note": "Hf(OtBu)₄ → C₁₆H₃₅HfO₄* + H*, by C–H scission.", "r²SCAN+rVV10": 0.98, "rev-vdW-DF2": 1.27, "optB88-vdW": 0.92}], "agreement": {"margin": 0.1, "all methods": {"on_each_member's_sign": {"agree": 3, "disagree": 0, "too_close_to_tell": 1}, "on_each_pair's_order": {"agree": 4, "disagree": 0, "too_close_to_tell": 2}}, "rev-vdW-DF2 against r²SCAN+rVV10": {"on_each_member's_sign": {"agree": 4, "disagree": 0}, "on_each_pair's_order": {"agree": 5, "disagree": 0, "too_close_to_tell": 1}, "mean_difference": 0.3, "mean_absolute_difference_as_percent_of_the_mean_size": 36.5, "mean_absolute_difference_in_changes_between_members_as_percent_of_their_mean_size": 20.9}, "optB88-vdW against r²SCAN+rVV10": {"on_each_member's_sign": {"agree": 3, "disagree": 0, "too_close_to_tell": 1}, "on_each_pair's_order": {"agree": 4, "disagree": 0, "too_close_to_tell": 2}, "mean_difference": -0.272, "mean_absolute_difference_as_percent_of_the_mean_size": 33.1, "mean_absolute_difference_in_changes_between_members_as_percent_of_their_mean_size": 48.7}, "HSE06-D3(BJ) against r²SCAN+rVV10": {"on_each_member's_sign": {"agree": 2, "disagree": 0}, "on_each_pair's_order": {"agree": 1, "disagree": 0}, "mean_difference": 0.135, "mean_absolute_difference_as_percent_of_the_mean_size": 15.1, "mean_absolute_difference_in_changes_between_members_as_percent_of_their_mean_size": 27.3}, "ωB97M-V against r²SCAN+rVV10": {"on_each_member's_sign": {"agree": 2, "disagree": 0}, "on_each_pair's_order": {"agree": 1, "disagree": 0}, "mean_difference": -0.305, "mean_absolute_difference_as_percent_of_the_mean_size": 34.1, "mean_absolute_difference_in_changes_between_members_as_percent_of_their_mean_size": 35.1}}}, {"quantity": "the whole precursor's adsorption energy on the layer with one molecule missing, in eV", "methods_and_checks": ["Plane-wave PAW DFT on slabs in the DFT code. Learned potentials proposed the structures, r²SCAN+rVV10 converged them, and any other method is a single point on those. Energies have no zero-point terms. Each member has the fastest of its searched reactions, by transition-state theory at 250 °C and 10 Pa, so the sort can change along the series. A product can fall back until its by-product leaves, or until a further step uses it up, which is assumed to take a second. An H atom that splits off an arriving molecule on a metal is assumed not to return. The layer is one packing in a small periodic cell, on an ideal slab, and a missing molecule repeats in every cell. A real layer has a range of gaps, and boundaries and dirt, and can spread aside to make room. A co-reactant can also change it, as by hydrolysing a silane's remaining ligands. So these numbers don't say whether a real film grows. No barrier in a layer has been checked against a measurement. Forty cases on layers were searched again, from another seed and with twice the effort. In r²SCAN+rVV10, 76 bound states moved by 0.06 eV on average (5% of the binding), and three were lower by 0.2 to 0.9 eV. 126 reactions' tops moved by 0.15 eV (13% of their mean distance from the gas's level): 12 were lower by 0.2 to 1.3 eV, and 14 higher by 0.2 to 1.0. So the fastest rate at 250 °C moved over a hundredfold on 17 of 75 faces. Both searches share their potentials and their rules for sites, and can miss the same path. These are calculated steps on ideal slabs, and no forecast of whether or where a film grows, even where the methods agree. A rule that we built on such steps called 22 of 50 published cases of selective deposition rightly (44%), where always saying “no selectivity” gets 25."], "members": [{"member": "amorphous HfO₂ with 6.7 OH per nm²", "r²SCAN+rVV10": -1.26, "rev-vdW-DF2": -1.1, "optB88-vdW": -1.69, "HSE06-D3(BJ)": -1.46, "ωB97M-V": -1.43}, {"member": "amorphous SiO₂ with 4.1 OH per nm²", "r²SCAN+rVV10": -0.96, "rev-vdW-DF2": -0.82, "optB88-vdW": -1.38, "HSE06-D3(BJ)": -1.01, "ωB97M-V": -1.14}, {"member": "bare Ru(0001)", "r²SCAN+rVV10": -1.24, "rev-vdW-DF2": -0.97, "optB88-vdW": -1.5}, {"member": "bare W(110)", "r²SCAN+rVV10": -1.33, "rev-vdW-DF2": -1.14, "optB88-vdW": -1.63}], "agreement": {"margin": 0.1, "all methods": {"on_each_member's_sign": {"agree": 4, "disagree": 0}, "on_each_pair's_order": {"agree": 3, "disagree": 0, "too_close_to_tell": 3}}, "rev-vdW-DF2 against r²SCAN+rVV10": {"on_each_member's_sign": {"agree": 4, "disagree": 0}, "on_each_pair's_order": {"agree": 3, "disagree": 0, "too_close_to_tell": 3}, "mean_difference": 0.19, "mean_absolute_difference_as_percent_of_the_mean_size": 15.9, "mean_absolute_difference_in_changes_between_members_as_percent_of_their_mean_size": 37.2}, "optB88-vdW against r²SCAN+rVV10": {"on_each_member's_sign": {"agree": 4, "disagree": 0}, "on_each_pair's_order": {"agree": 3, "disagree": 0, "too_close_to_tell": 3}, "mean_difference": -0.352, "mean_absolute_difference_as_percent_of_the_mean_size": 29.4, "mean_absolute_difference_in_changes_between_members_as_percent_of_their_mean_size": 55.8}, "HSE06-D3(BJ) against r²SCAN+rVV10": {"on_each_member's_sign": {"agree": 2, "disagree": 0}, "on_each_pair's_order": {"agree": 1, "disagree": 0}, "mean_difference": -0.125, "mean_absolute_difference_as_percent_of_the_mean_size": 11.3, "mean_absolute_difference_in_changes_between_members_as_percent_of_their_mean_size": 50.0}, "ωB97M-V against r²SCAN+rVV10": {"on_each_member's_sign": {"agree": 2, "disagree": 0}, "on_each_pair's_order": {"agree": 1, "disagree": 0}, "mean_difference": -0.175, "mean_absolute_difference_as_percent_of_the_mean_size": 15.8, "mean_absolute_difference_in_changes_between_members_as_percent_of_their_mean_size": 3.3}}}, {"quantity": "the energy of the fastest reaction's top on the layer with one molecule missing, from the reactants, in eV", "methods_and_checks": ["Plane-wave PAW DFT on slabs in the DFT code. Learned potentials proposed the structures, r²SCAN+rVV10 converged them, and any other method is a single point on those. Energies have no zero-point terms. Each member has the fastest of its searched reactions, by transition-state theory at 250 °C and 10 Pa, so the sort can change along the series. A product can fall back until its by-product leaves, or until a further step uses it up, which is assumed to take a second. An H atom that splits off an arriving molecule on a metal is assumed not to return. The layer is one packing in a small periodic cell, on an ideal slab, and a missing molecule repeats in every cell. A real layer has a range of gaps, and boundaries and dirt, and can spread aside to make room. A co-reactant can also change it, as by hydrolysing a silane's remaining ligands. So these numbers don't say whether a real film grows. No barrier in a layer has been checked against a measurement. Forty cases on layers were searched again, from another seed and with twice the effort. In r²SCAN+rVV10, 76 bound states moved by 0.06 eV on average (5% of the binding), and three were lower by 0.2 to 0.9 eV. 126 reactions' tops moved by 0.15 eV (13% of their mean distance from the gas's level): 12 were lower by 0.2 to 1.3 eV, and 14 higher by 0.2 to 1.0. So the fastest rate at 250 °C moved over a hundredfold on 17 of 75 faces. Both searches share their potentials and their rules for sites, and can miss the same path. These are calculated steps on ideal slabs, and no forecast of whether or where a film grows, even where the methods agree. A rule that we built on such steps called 22 of 50 published cases of selective deposition rightly (44%), where always saying “no selectivity” gets 25."], "members": [{"member": "amorphous HfO₂ with 6.7 OH per nm²", "note": "O–H* + Hf(OtBu)₄ → O–Hf(OtBu)₃* + tBuOH. Somewhere on its path other bonds changed too, or an inhibitor was pushed up.", "r²SCAN+rVV10": 0.26, "rev-vdW-DF2": 0.55, "optB88-vdW": -0.14, "HSE06-D3(BJ)": 0.17, "ωB97M-V": 0.12}, {"member": "amorphous SiO₂ with 4.1 OH per nm²", "note": "O–H* + Hf(OtBu)₄ → O–Hf(OtBu)₃* + tBuOH.", "r²SCAN+rVV10": -0.31, "rev-vdW-DF2": -0.01, "optB88-vdW": -0.72, "HSE06-D3(BJ)": -0.22, "ωB97M-V": -0.52}, {"member": "bare Ru(0001)", "note": "Hf(OtBu)₄ → C₁₆H₃₅HfO₄* + H*, by C–H scission. Somewhere on its path inhibitors have moved across the face, with no barrier calculated for that.", "r²SCAN+rVV10": -0.62, "rev-vdW-DF2": -0.3, "optB88-vdW": -0.74}, {"member": "bare W(110)", "note": "Hf(OtBu)₄ → C₁₆H₃₅HfO₄* + H*, by C–H scission.", "r²SCAN+rVV10": -0.64, "rev-vdW-DF2": -0.41, "optB88-vdW": -0.82}], "agreement": {"margin": 0.1, "all methods": {"on_each_member's_sign": {"agree": 2, "disagree": 1, "too_close_to_tell": 1}, "on_each_pair's_order": {"agree": 3, "disagree": 0, "too_close_to_tell": 3}}, "rev-vdW-DF2 against r²SCAN+rVV10": {"on_each_member's_sign": {"agree": 3, "disagree": 0, "too_close_to_tell": 1}, "on_each_pair's_order": {"agree": 5, "disagree": 0, "too_close_to_tell": 1}, "mean_difference": 0.285, "mean_absolute_difference_as_percent_of_the_mean_size": 62.3, "mean_absolute_difference_in_changes_between_members_as_percent_of_their_mean_size": 9.3}, "optB88-vdW against r²SCAN+rVV10": {"on_each_member's_sign": {"agree": 3, "disagree": 1}, "on_each_pair's_order": {"agree": 3, "disagree": 0, "too_close_to_tell": 3}, "mean_difference": -0.277, "mean_absolute_difference_as_percent_of_the_mean_size": 60.7, "mean_absolute_difference_in_changes_between_members_as_percent_of_their_mean_size": 36.2}, "HSE06-D3(BJ) against r²SCAN+rVV10": {"on_each_member's_sign": {"agree": 2, "disagree": 0}, "on_each_pair's_order": {"agree": 1, "disagree": 0}, "mean_difference": 0.0, "mean_absolute_difference_as_percent_of_the_mean_size": 31.6, "mean_absolute_difference_in_changes_between_members_as_percent_of_their_mean_size": 31.6}, "ωB97M-V against r²SCAN+rVV10": {"on_each_member's_sign": {"agree": 2, "disagree": 0}, "on_each_pair's_order": {"agree": 1, "disagree": 0}, "mean_difference": -0.175, "mean_absolute_difference_as_percent_of_the_mean_size": 61.4, "mean_absolute_difference_in_changes_between_members_as_percent_of_their_mean_size": 12.3}}}]}